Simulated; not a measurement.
{"series": "Single impacts of Ar at 25 eV on Si₀.₅Ge₀.₅(100), along the normal, aimed at a point 0.1 Å from the highest atom of the first element in the host's formula", "what_changes": "the surface's ending or coverage, and with it the atoms at the aim", "about": "These values are gathered from the members' own records, and the series may have further members that aren't given here. A pair of members is compared in the methods that have both. The methods disagree on it if two put it in opposite orders, each by more than any stated margin, and it's otherwise too close to tell if one is within that margin. Signs are counted likewise. A percentage is null where the mean size is within the margin. Agreement between methods doesn't show that they're right.", "quantities": [{"quantity": "the share of its energy that the projectile takes away, in %", "methods_and_checks": ["Each value is from one trajectory of a neutral atom into a slab at rest, by Born–Oppenheimer dynamics in VASP in the functional that is named. It hasn't been checked against measurements. The periodic cells are small, which can change what leaves and the damage. Such cells were tested against much larger ones with Ar, on a learned potential. Where either cell lost an atom off its top, both lost as many in about 70%. The counts of broken bonds differed by 28% of their mean. Bonds are judged by distance."], "members": [{"member": "Si₀.₅Ge₀.₅(100), with OH on each dimer's Si and H on its Ge, on alternate sides of the row", "note": "In r²SCAN: The Ar is reflected, and keeps 1.36 eV (5.4% of its energy). Nothing else leaves within 411 fs. Once relaxed, atoms of the slab that have moved by over 1 Å: 1 O and 2 H (the deepest began 1.5 Å above the host's top). The furthest move is 8.75 Å. Bonds between its remaining atoms that are broken: 1 Si–O, 1 O–H and 1 Si–Si. New ones: 2 Si–O and 2 Si–H (1.57 to 1.63 Å). Its own record lists a doubt.", "r²SCAN": 5.4, "PBEsol": 4.0, "RPBE": 5.6}, {"member": "Si₀.₅Ge₀.₅(100)-(2×1), with one Cl on each dimer atom", "note": "In r²SCAN: The Ar is reflected, and keeps 0.32 eV (1.3% of its energy). Knocked off the top: GeCl₂. Once relaxed, atoms of the slab that have moved by over 1 Å: 2 Cl (the deepest began 1.9 Å above the host's top), of which 1 took a like atom's place. The furthest move is 3.69 Å. Bonds between its remaining atoms that are broken: 1 Ge–Cl. New ones: 1 Ge–Cl and 1 Si–Cl (2.05 to 2.65 Å). Its own record lists a doubt.", "r²SCAN": 1.3}, {"member": "Si₀.₅Ge₀.₅(100)-(2×1), with one H on each dimer atom", "note": "In r²SCAN: The Ar is reflected, and keeps 0.55 eV (2.2% of its energy). Nothing else leaves within 465 fs. Once relaxed, atoms of the slab that have moved by over 1 Å: 1 Ge, 2 Si and 2 H (the deepest began 4.0 Å beneath the host's top), of which 1 took a like atom's place. The furthest move is 8.21 Å. Bonds between its remaining atoms that are broken: 4 Ge–Si, 1 Si–H and 1 Si–Si. New ones: 5 Si–Si, 4 Ge–Si and 1 Si–H (1.53 to 2.86 Å). Its own record lists a doubt.", "r²SCAN": 2.2}, {"member": "bare Si₀.₅Ge₀.₅(100), with buckled dimers (p(2×2))", "note": "In r²SCAN: The Ar is reflected, and keeps 2.35 eV (9.4% of its energy). Nothing else leaves within 452 fs. Once relaxed, atoms of the slab that have moved by over 1 Å: 1 Ge and 2 Si (the deepest began 5.9 Å beneath the host's top). The furthest move is 4.76 Å. Bonds between its remaining atoms that are broken: 7 Ge–Si, 2 Si–Si and 1 Ge–Ge. New ones: 6 Si–Si, 5 Ge–Si and 2 Ge–Ge (2.34 to 2.84 Å). Its own record lists a doubt.", "r²SCAN": 9.4}, {"member": "Si₀.₅Ge₀.₅(100)-(2×1), with one H on each dimer atom, after adding 2.4 HCl per nm²", "note": "In r²SCAN: The Ar is reflected, and keeps 3.12 eV (12.5% of its energy). Knocked off the top: SiCl₂. Once relaxed, atoms of the slab that have moved by over 1 Å: 1 Cl and 1 H (the deepest began 1.0 Å beneath the host's top). The furthest move is 3.61 Å. Bonds between its remaining atoms that are broken: 1 Ge–Si. New ones: 1 Si–Cl (2.07 Å). Its own record lists a doubt.", "r²SCAN": 12.5}, {"member": "Si₀.₅Ge₀.₅(100)-(2×1), with one H on each dimer atom, after adding 4.9 HF per nm²", "note": "In r²SCAN: The Ar is reflected, and keeps 3.57 eV (14.3% of its energy). Nothing else leaves within 228 fs. Loose when it was stopped, with its fate open: F (0.7 Å beneath the host's top, hardly moving along the normal). The computing time ran out before the impact was over, so the slab wasn't relaxed. The run in r²SCAN was stopped early, at 228 fs. Its own record lists a doubt.", "r²SCAN": 14.3}]}, {"quantity": "the projectile's greatest depth beneath the top layer of Si and Ge atoms, in Å", "methods_and_checks": ["Each value is from one trajectory of a neutral atom into a slab at rest, by Born–Oppenheimer dynamics in VASP in the functional that is named. It hasn't been checked against measurements. That layer's height is the one above which the slab at rest has about one such atom per 30 Å²."], "members": [{"member": "Si₀.₅Ge₀.₅(100), with OH on each dimer's Si and H on its Ge, on alternate sides of the row", "note": "Its highest Ge, which is bonded to 2 Ge, 1 Si and 1 H, lies 0.1 Å above that layer, and its highest atom of any kind 2.1 Å. Its own record lists a doubt.", "r²SCAN": -1.02, "PBEsol": -0.96, "RPBE": -1.03}, {"member": "Si₀.₅Ge₀.₅(100)-(2×1), with one Cl on each dimer atom", "note": "Its highest Si, which is bonded to 3 Ge and 1 Cl, lies 0.0 Å above that layer, and its highest atom of any kind 2.1 Å. Its own record lists a doubt.", "r²SCAN": -2.25}, {"member": "Si₀.₅Ge₀.₅(100)-(2×1), with one H on each dimer atom", "note": "Its highest Ge, which is bonded to 2 Ge, 1 Si and 1 H, lies 0.0 Å above that layer, and its highest atom of any kind 1.5 Å. Its own record lists a doubt.", "r²SCAN": -0.73}, {"member": "bare Si₀.₅Ge₀.₅(100), with buckled dimers (p(2×2))", "note": "Its highest Ge, which is bonded to 2 Ge and 1 Si, lies 0.9 Å above that layer, and its highest atom of any kind 0.9 Å. Its own record lists a doubt.", "r²SCAN": -1.0}, {"member": "Si₀.₅Ge₀.₅(100)-(2×1), with one H on each dimer atom, after adding 2.4 HCl per nm²", "note": "Its highest Si, which is bonded to 1 Ge and 3 Cl, lies 2.2 Å above that layer, and its highest atom of any kind 3.3 Å. Its own record lists a doubt.", "r²SCAN": -3.54}, {"member": "Si₀.₅Ge₀.₅(100)-(2×1), with one H on each dimer atom, after adding 4.9 HF per nm²", "note": "Its highest Si, which is bonded to 1 Ge and 3 F, lies 2.4 Å above that layer, and its highest atom of any kind 3.8 Å. The run in r²SCAN was stopped early, at 228 fs. Its own record lists a doubt.", "r²SCAN": -3.29}]}, {"quantity": "the greatest kinetic energy of any of the slab's atoms, in eV", "methods_and_checks": ["Each value is from one trajectory of a neutral atom into a slab at rest, by Born–Oppenheimer dynamics in VASP in the functional that is named. It hasn't been checked against measurements."], "members": [{"member": "Si₀.₅Ge₀.₅(100), with OH on each dimer's Si and H on its Ge, on alternate sides of the row", "note": "Its own record lists a doubt.", "r²SCAN": 12.17, "PBEsol": 12.14, "RPBE": 11.73}, {"member": "Si₀.₅Ge₀.₅(100)-(2×1), with one Cl on each dimer atom", "note": "Its own record lists a doubt.", "r²SCAN": 15.19}, {"member": "Si₀.₅Ge₀.₅(100)-(2×1), with one H on each dimer atom", "note": "Its own record lists a doubt.", "r²SCAN": 14.56}, {"member": "bare Si₀.₅Ge₀.₅(100), with buckled dimers (p(2×2))", "note": "Its own record lists a doubt.", "r²SCAN": 17.65}, {"member": "Si₀.₅Ge₀.₅(100)-(2×1), with one H on each dimer atom, after adding 2.4 HCl per nm²", "note": "Its own record lists a doubt.", "r²SCAN": 5.03}, {"member": "Si₀.₅Ge₀.₅(100)-(2×1), with one H on each dimer atom, after adding 4.9 HF per nm²", "note": "The run in r²SCAN was stopped early, at 228 fs. Its own record lists a doubt.", "r²SCAN": 11.11}]}, {"quantity": "the potential energy at the step with the greatest force on the projectile, in eV", "methods_and_checks": ["Single points in VASP on structures from one r²SCAN trajectory for each member, counted from the slab at rest and the projectile far away. All the methods share those structures, and what an impact leaves is partly chance, so their agreement doesn't make a jump between members a trend. No such energy has been checked against a measurement."], "members": [{"member": "Si₀.₅Ge₀.₅(100), with OH on each dimer's Si and H on its Ge, on alternate sides of the row", "note": "Its own record lists a doubt.", "r²SCAN": 7.68, "r²SCAN+rVV10": 7.58, "PBEsol": 7.2, "RPBE": 7.95}, {"member": "Si₀.₅Ge₀.₅(100)-(2×1), with one Cl on each dimer atom", "note": "Its own record lists a doubt.", "r²SCAN": 11.57, "r²SCAN+rVV10": 11.45, "PBEsol": 10.84, "RPBE": 11.7}, {"member": "Si₀.₅Ge₀.₅(100)-(2×1), with one H on each dimer atom", "note": "Its own record lists a doubt.", "r²SCAN": 11.46, "r²SCAN+rVV10": 11.28, "PBEsol": 10.74, "RPBE": 11.89}, {"member": "bare Si₀.₅Ge₀.₅(100), with buckled dimers (p(2×2))", "note": "Its own record lists a doubt.", "r²SCAN": 12.47, "r²SCAN+rVV10": 12.32, "PBEsol": 11.96, "RPBE": 13.05, "HSE06": 12.56}, {"member": "Si₀.₅Ge₀.₅(100)-(2×1), with one H on each dimer atom, after adding 2.4 HCl per nm²", "note": "Its own record lists a doubt.", "r²SCAN": 12.46, "r²SCAN+rVV10": 12.33, "PBEsol": 11.68, "RPBE": 12.88}, {"member": "Si₀.₅Ge₀.₅(100)-(2×1), with one H on each dimer atom, after adding 4.9 HF per nm²", "note": "The run in r²SCAN was stopped early, at 228 fs. Its own record lists a doubt.", "r²SCAN": 7.59, "r²SCAN+rVV10": 7.52, "PBEsol": 7.24, "RPBE": 7.94}], "agreement": {"margin": 0.2, "all methods": {"on_each_member's_sign": {"agree": 6, "disagree": 0}, "on_each_pair's_order": {"agree": 12, "disagree": 0, "too_close_to_tell": 3}}, "r²SCAN+rVV10 against r²SCAN": {"on_each_member's_sign": {"agree": 6, "disagree": 0}, "on_each_pair's_order": {"agree": 12, "disagree": 0, "too_close_to_tell": 3}, "mean_difference": -0.125, "mean_absolute_difference_as_percent_of_the_mean_size": 1.2, "mean_absolute_difference_in_changes_between_members_as_percent_of_their_mean_size": 1.8}, "PBEsol against r²SCAN": {"on_each_member's_sign": {"agree": 6, "disagree": 0}, "on_each_pair's_order": {"agree": 12, "disagree": 0, "too_close_to_tell": 3}, "mean_difference": -0.595, "mean_absolute_difference_as_percent_of_the_mean_size": 5.6, "mean_absolute_difference_in_changes_between_members_as_percent_of_their_mean_size": 8.0}, "RPBE against r²SCAN": {"on_each_member's_sign": {"agree": 6, "disagree": 0}, "on_each_pair's_order": {"agree": 12, "disagree": 0, "too_close_to_tell": 3}, "mean_difference": 0.363, "mean_absolute_difference_as_percent_of_the_mean_size": 3.4, "mean_absolute_difference_in_changes_between_members_as_percent_of_their_mean_size": 7.2}}}, {"quantity": "the lasting energy of the relaxed slab and of all that left it, in eV"}]}